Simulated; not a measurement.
{"formula": "Rb3LaP2S8", "space_group": "P2_1", "property": "Bader charges", "method": {"name": "r²SCAN+rVV10, with Bader's analysis of the density", "program": "our DFT code", "known_error": "In our tests on over 100 crystals, our DFT code's and VASP's mean charges of an element differed by 0.01 e in the median, and by about 0.3 e at most, in perchlorates, where our DFT code's match a calculation with all the electrons."}, "notes": ["Sites are numbered by element in the order of the structure's list, and are given only where an element's atoms differ by 0.05 e or more.", "A Bader charge is not an oxidation state: in a salt it's usually smaller, and in an alloy it also counts how the atoms share the space.", "Our own script averages the atoms' charges, and gives any maximum of the density on a bond between two like atoms of a non-metal or metalloid to those atoms.", "The remaining notes are on the crystal's structure and ground state.", "The gap in r²SCAN+rVV10 is typically 20 to 30% too narrow, by our tests."], "values": {"mean_charges_e": {"Rb": 0.84, "La": 1.95, "P": 1.63, "S": -0.97}, "charges_of_unlike_sites_e": {"S1": -1.02, "S2": -0.95, "S3": -0.96, "S4": -0.94, "S5": -0.97, "S6": -0.96, "S7": -0.96, "S8": -0.98}, "mean_basin_volumes_Å3": {"Rb": 27.9, "La": 20.8, "P": 9.8, "S": 31.7}}, "structure": {"cell": {"a": 9.835, "b": 6.749, "c": 11.393, "beta": 89.46}, "sites": [["Rb", "2a", 0.0991, -0.0016, 0.349], ["Rb", "2a", 0.1418, 0.5, 0.0911], ["Rb", "2a", 0.336, 0.4947, 0.5709], ["La", "2a", 0.3869, 0.9824, 0.8495], ["P", "2a", 0.1227, 0.9992, 0.6879], ["P", "2a", 0.4049, 0.0132, 0.1686], ["S", "2a", 0.0586, 0.5038, 0.3918], ["S", "2a", 0.1402, 0.7522, 0.7934], ["S", "2a", 0.1491, 0.243, 0.7939], ["S", "2a", 0.2326, 0.0017, 0.07], ["S", "2a", 0.2935, 0.9929, 0.5834], ["S", "2a", 0.3993, 0.2544, 0.2758], ["S", "2a", 0.4195, 0.7624, 0.2665], ["S", "2a", 0.4312, 0.5491, 0.9437]], "relaxed_in": "r²SCAN+rVV10", "starting_structure": "a guess, made by putting other elements into another crystal's structure, and relaxing or resizing it with learned potentials"}, "ground_state": {"method": "r²SCAN+rVV10", "program": "our DFT code", "energy_above_hull_meV_per_atom": 0, "magnetic_order": "none"}, "run_times": {"this_property": ["Our DFT code, r²SCAN+rVV10 single point with Bader charges (28 atoms, 48 k-points): 45 s on 16 vCPUs (Intel Xeon)."]}}